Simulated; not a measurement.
{"formula": "CsSi2P3", "space_group": "C2/c", "property": "orbital make-up of the electronic states", "method": {"name": "r²SCAN, with Löwdin's projections of the states", "program": "our DFT code", "known_error": "In our tests on 61 crystals, our DFT code and VASP agreed within 0.05 eV on a centre and 1 point on a share nine times in ten, but another choice of orbitals often changes a share by 10 to 60% of itself, and typically moves a centre by 0.1 eV, or by 0.3 for an early metal's d and 0.7 for a metal's p."}, "notes": ["Our DFT code projects the states on free atoms' orbitals, made orthogonal by Löwdin's method, and our own script averages over energy, so counts and shares are approximate.", "A shell's centre is the mean energy of the middle 80% of its filled states, over all its element's atoms, and its marks are the means around their 10% and 90% points. Its count includes its share of the bonds, so a formally empty shell has one too.", "Energies are from the valence-band top, and states are counted down to −17 eV. A shell may have gaps between its marks, so its centre is a mean and needn't be a level. Weight in a distant band can pull a mark far out, and the centre too.", "The shares of the highest filled and the lowest empty state are means over any states that are degenerate with them. Those within 0.3 eV can differ, since a flatter band nearby can outweigh that state.", "The rest of the states lies in shells that aren't named, such as most elements' outer s, or in no orbital, as between the atoms. Most metals' empty p shells aren't projected on, so their neighbours' counts and shares take in part of that weight.", "The empty d shell of Cs isn't projected on, so the other atoms' shares take in part of that weight.", "These states are calculated without spin–orbit coupling, which would split Cs 5p."], "values": {"filled_shells": {"Cs 5p": {"electrons_per_atom": 6.0, "centre_eV": -8.65, "lower_mark_eV": -9.5, "upper_mark_eV": -8.0}, "Si 3p": {"electrons_per_atom": 2.4, "centre_eV": null, "lower_mark_eV": null, "upper_mark_eV": -1.8}, "P 3p": {"electrons_per_atom": 3.9, "centre_eV": -2.66, "lower_mark_eV": -7.0, "upper_mark_eV": -0.4}}, "shares_within_0.3_eV_of_the_valence_band_top_percent": {"P 3p": 91, "Si 3p": 2, "the rest": 7}, "shares_within_0.3_eV_of_the_conduction_band_bottom_percent": {"Si 3p": 51, "P 3p": 10, "the rest": 39}, "shares_of_the_highest_filled_state_percent": {"P 3p": 92, "Si 3p": 2, "the rest": 6}, "shares_of_the_lowest_empty_state_percent": {"Si 3p": 54, "P 3p": 8, "the rest": 38}}, "structure": {"cell": {"a": 10.286, "b": 10.286, "c": 22.482, "beta": 96.57}, "sites": [["Cs", "8f", 0.0784, 0.1874, 0.0658], ["Cs", "8f", 0.1705, 0.4377, 0.4339], ["Si", "4e", 0, 0.0601, 0.25], ["Si", "4e", 0, 0.565, 0.25], ["Si", "8f", 0.029, 0.1874, 0.8659], ["Si", "8f", 0.2212, 0.4375, 0.6347], ["Si", "8f", 0.2476, 0.1874, 0.75], ["P", "8f", 0.0819, 0.3127, 0.5756], ["P", "8f", 0.1039, 0.4315, 0.1896], ["P", "8f", 0.1159, 0.056, 0.6881], ["P", "8f", 0.1341, 0.1936, 0.3105], ["P", "8f", 0.1469, 0.3189, 0.8119], ["P", "8f", 0.1692, 0.0623, 0.9244]], "relaxed_in": "r²SCAN", "starting_structure": "a guess, made by putting other elements into another crystal's structure, and relaxing or resizing it with learned potentials"}, "ground_state": {"method": "r²SCAN", "program": "our DFT code", "energy_above_hull_meV_per_atom": 0, "magnetic_order": "none"}, "notes_on_the_results": {"notes": ["Part of Si 3p lies far down, among the s bands, which pull its lower mark down to −11.2 eV, and can pull its centre too, which comes out at −5.19 eV, so neither is given as a value.", "The highest energy at which Cs 5p holds most of the states is −7.83 eV, with no empty range between that and the next filled states.", "The remaining notes are on the crystal's structure and ground state.", "At its size, the gap in r²SCAN is typically 20 to 40% too narrow, by our tests, and can be under half the real one."]}, "run_times": {"this_property": ["Our DFT code, r²SCAN single point with density of states (48 atoms, 48 k-points, 192-point k-mesh for the density of states): 5.6 min on 16 vCPUs (Intel Xeon)."]}}